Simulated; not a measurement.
{"series": "Adsorption of ZrCl4 on hydroxylated HfO₂, beyond DFT", "what_changes": "its form and face", "about": "These values are gathered from the members' own records, and the series may have further members that aren't given here. A pair of members is compared in the methods that have both. The methods disagree on it if two put it in opposite orders, each by more than any stated margin, and it's otherwise too close to tell if one is within that margin. Signs are counted likewise. A percentage is null where the mean size is within the margin. Agreement between methods doesn't show that they're right.", "quantities": [{"quantity": "adsorption energy, in eV", "methods_and_checks": ["Plane-wave PAW DFT, with one adsorbate in a periodic slab's cell. A learned potential proposed the poses, r²SCAN+rVV10 relaxed the best, and the other functionals took its lowest structure, which they relaxed again on metals and left as it was elsewhere, so another form may be lower in them. Each value is for the lowest structure found in which the adsorbate stays whole, counted from the clean slab and the free adsorbate, and is negative for binding. A member that reacted in every start, or in effect in its lowest structure, is missing. Reactions weren't searched for and no barrier was calculated, so a member with no remark on a lower product may be only metastable too. Members can also differ in their cell, as each one's coverage shows, and unlike surfaces in their slab's thickness and in how fully they're ended. The methods beyond DFT are single points on r²SCAN+rVV10's structures. The RPA takes the whole slab and PBEsol's orbitals, and rSE adds renormalised single excitations. A CCSD(T)-corrected value is RPA+rSE's on the slab, or failing that r²SCAN+rVV10's, plus CCSD(T)'s difference from it on a capped cluster."], "members": [{"member": "hydroxylated monoclinic HfO₂(-111), with 2.3 terminal OH and 2.3 bridging OH per nm²", "note": "0.8 per nm²; Zr bonded to the surface's O at 1.98 Å, with 1 O–H bond of the slab opened; the search also met a lower product of a reaction, at -3.13 eV in r²SCAN+rVV10; in r²SCAN+rVV10 its class is unchecked against measurements; in RPA+rSE its class is unchecked against measurements", "RPA+rSE": -3.14, "RPA": -2.78, "r²SCAN+rVV10": -3.03, "rev-vdW-DF2": -2.49, "RPBE-D3": -2.01, "HSE06-D3": -3.27, "ωB97M-V": -3.22}, {"member": "amorphous HfO₂ with 6.7 OH per nm²", "note": "0.8 per nm²; Zr bonded to the surface's O at 1.94 Å, hydrogen-bonded, with 1 O–H bond of the slab opened, reaching below the outermost atoms; in r²SCAN+rVV10 its class is unchecked against measurements; in RPA+rSE its class is unchecked against measurements", "RPA+rSE": -2.87, "RPA": -2.55, "r²SCAN+rVV10": -2.75, "rev-vdW-DF2": -2.25, "RPBE-D3": -1.97, "HSE06-D3": -2.93, "ωB97M-V": -2.86}], "agreement": {"margin": 0.05, "all methods": {"on_each_member's_sign": {"agree": 2, "disagree": 0}, "on_each_pair's_order": {"agree": 0, "disagree": 0, "too_close_to_tell": 1}}, "RPA against RPA+rSE": {"on_each_member's_sign": {"agree": 2, "disagree": 0}, "on_each_pair's_order": {"agree": 1, "disagree": 0}, "mean_difference": 0.34, "mean_absolute_difference_as_percent_of_the_mean_size": 11.3, "mean_absolute_difference_in_changes_between_members_as_percent_of_their_mean_size": 14.8}, "r²SCAN+rVV10 against RPA+rSE": {"on_each_member's_sign": {"agree": 2, "disagree": 0}, "on_each_pair's_order": {"agree": 1, "disagree": 0}, "mean_difference": 0.115, "mean_absolute_difference_as_percent_of_the_mean_size": 3.8, "mean_absolute_difference_in_changes_between_members_as_percent_of_their_mean_size": 3.7}, "rev-vdW-DF2 against RPA+rSE": {"on_each_member's_sign": {"agree": 2, "disagree": 0}, "on_each_pair's_order": {"agree": 1, "disagree": 0}, "mean_difference": 0.635, "mean_absolute_difference_as_percent_of_the_mean_size": 21.1, "mean_absolute_difference_in_changes_between_members_as_percent_of_their_mean_size": 11.1}, "RPBE-D3 against RPA+rSE": {"on_each_member's_sign": {"agree": 2, "disagree": 0}, "on_each_pair's_order": {"agree": 0, "disagree": 0, "too_close_to_tell": 1}, "mean_difference": 1.02, "mean_absolute_difference_as_percent_of_the_mean_size": 33.8, "mean_absolute_difference_in_changes_between_members_as_percent_of_their_mean_size": 85.2}, "HSE06-D3 against RPA+rSE": {"on_each_member's_sign": {"agree": 2, "disagree": 0}, "on_each_pair's_order": {"agree": 1, "disagree": 0}, "mean_difference": -0.095, "mean_absolute_difference_as_percent_of_the_mean_size": 3.2, "mean_absolute_difference_in_changes_between_members_as_percent_of_their_mean_size": 25.9}, "ωB97M-V against RPA+rSE": {"on_each_member's_sign": {"agree": 2, "disagree": 0}, "on_each_pair's_order": {"agree": 1, "disagree": 0}, "mean_difference": -0.035, "mean_absolute_difference_as_percent_of_the_mean_size": 1.5, "mean_absolute_difference_in_changes_between_members_as_percent_of_their_mean_size": 33.3}}}]}